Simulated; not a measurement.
{"property": "nucleation of a metal on a surface: a small cluster, flat against heaped", "metal": "Bi", "atoms": 4, "substrate": "monolayer MoS₂", "series": ["Bi clusters on monolayer MoS₂, by the number of atoms", "Clusters of 4 atoms on monolayer MoS₂, by the metal", "Clusters of 4 Bi atoms, by the substrate"], "slab": "It's one free-standing layer. Its cell has 48 atoms.", "method": "Plane-wave PAW DFT, with a dipole correction, a 2×2 k-mesh and 0.03 eV of Gaussian smearing, from which the energies are extrapolated to none. r²SCAN+rVV10 (cutoff 450 eV) chose the structures. PBEsol (420 eV) and rev-vdW-DF2 (420 eV) relaxed those again wherever they give a value, with no wider search. Each of these has its own lattice constant. HSE06+D3(BJ) (420 eV) gives single points on r²SCAN+rVV10's structures. In the DFT code each final energy had a search for lower electronic states with collinear spins, which doesn't try every magnetic order. There is no spin–orbit, zero-point or thermal term, and no vibrations were calculated. The free atom is in each method's lowest state, which needn't be the real atom's.", "search": "The learned potentials PET-MAD-S v1.6.0 and PET-OMat-S v1.0.0 (with D3) and a third one relaxed 466 random, grown and altered starts, and any that split or came within 4.3 Å of its periodic image was dropped. r²SCAN+rVV10 at 450 eV on a 1×1 k-mesh shifted off Γ began to relax 16 of their low structures, and went on with 8, of which 4 had the full settings. A potential also chose some of the relaxations' steps, but every structure here ends on DFT's own forces (at most 0.06 eV/Å, or 0.08 in the other relaxed methods).", "definitions": "A cluster is heaped if an atom sits on top of others, or stands over 1.2 Å above one and clearly further from the slab, so an upright one counts. Any other is called flat, and can be tilted, puckered or even three-dimensional. Either may be a saddle. One under which a bond of the slab has parted counts apart, as reacted. Reactions, alloying and defects weren't searched for. But for their difference, the energies are of the lower of flat and heaped, and a positive binding is a gain.", "known_errors": "This method missed our own marks against measurements. In r²SCAN+rVV10, dimers' binding on metals had a median error of 47% (0.09 eV; always guessing the measured median gives 34%), too strong in 6 of 14, with the right sign in 10 of 11 changes over 0.1 eV. Lone atoms' binding, nearly all on metals, had a median error of 26% (0.53 eV; always guessing the measured median gives 15%), too strong in 21 of 26, with the right sign in 48 of 62 changes over 0.1 eV. Whether the flat cluster of six is the lower gave the observed wetting in 50 of 59 pairs, and wrongly said 'wets' in 9 and 'does not wet' in 0, while guessing that metals alone are wetted gets 50. No nitride, silica or passivated face was among these. A search of twice the effort from another seed, on 25 random pairs of this sort, ended over 0.1 eV lower for 8 of 129 structures and as much higher for 1 (by at most 1.2 eV, or 11% of that one's binding against free atoms). It found 6 forms that the first hadn't, and missed 3. With a denser mesh (and a metal one layer thicker) or a wider sheet, the binding per atom of 12 clusters of four against free atoms moved by at most 0.09 eV (2%). Heaped less flat moved by at most 0.11 eV (10% of its mean size), but for one case whose new search missed the lowest heap, by 2.0 eV.", "note": "Its flat form's atoms differ in height by 0.9 Å, so that form isn't a level layer.", "energies_eV": {"heaped less flat, for the whole cluster (positive if flat is lower)": {"r²SCAN+rVV10": -1.47, "PBEsol": -1.78, "rev-vdW-DF2": -1.58, "HSE06+D3(BJ)": -1.45}, "binding per atom, against lone adatoms": {"r²SCAN+rVV10": 1.82, "PBEsol": 2.16, "rev-vdW-DF2": 2.01, "HSE06+D3(BJ)": 1.85}, "binding of the last atom, against a lone adatom": {"r²SCAN+rVV10": 3.17, "PBEsol": 3.56, "rev-vdW-DF2": 3.24}, "binding per atom, against free atoms": {"r²SCAN+rVV10": 2.14, "PBEsol": 2.49, "rev-vdW-DF2": 2.42, "HSE06+D3(BJ)": 2.4}, "binding against two clusters, of 2 and 2 atoms": {"r²SCAN+rVV10": 3.23, "PBEsol": 3.36, "rev-vdW-DF2": 2.9, "HSE06+D3(BJ)": 3.23}}, "agreement_on_the_sign": {"heaped less flat, for the whole cluster (positive if flat is lower)": "all 4 methods agree", "binding per atom, against lone adatoms": "all 4 methods agree"}, "structures_in_r²SCAN+rVV10": {"surface_cell_ang": [[12.69, 0.0], [6.34, 10.99]], "flat": {"shape": "three-dimensional", "raised_atoms": 0, "distances_between_neighbours_ang": [2.93, 2.93, 2.93, 2.94], "each_atom's_nearest_in_the_slab_ang": ["S 4.11", "S 3.60", "S 3.88", "S 3.48"], "heights_over_the_clean_slab's_highest_atom_but_H_ang": [3.93, 3.15, 3.72, 3.08], "largest_move_of_a_slab_atom_but_H_ang": 0.01, "bader_charge_e": 0.27, "atoms'_Hirshfeld_moments_muB": [0.7, -0.7, 0.7, -0.6], "moment_of_the_cell_muB": 0.0, "highest_filled_and_lowest_empty_level_on_the_mesh_from_the_vacuum_eV": [-4.82, -3.96], "binding_within_the_cluster_lifted_off_and_frozen_eV": 6.26, "binding_of_that_frozen_cluster_to_the_slab_eV": 0.83, "distance_to_its_periodic_image_ang": 8.7, "atoms_from_its_middle_ang": ["Bi -1.09 -1.68 0.46", "Bi 1.67 -1.10 -0.32", "Bi 1.10 1.72 0.25", "Bi -1.69 1.06 -0.39"], "nearest_slab_atoms_ang": ["S -1.46 2.67 -3.47", "S -3.05 -0.09 -3.47", "S 1.72 -2.84 -3.47", "S 0.13 -0.09 -3.47", "S 3.30 -0.09 -3.47", "S 1.72 2.66 -3.47"]}, "heaped": {"shape": "three-dimensional", "raised_atoms": 1, "distances_between_neighbours_ang": [2.98, 2.98, 2.98, 2.99, 2.99, 2.99], "each_atom's_nearest_in_the_slab_ang": ["S 3.73", "S 3.74", "S 5.76", "S 3.73"], "heights_over_the_clean_slab's_highest_atom_but_H_ang": [3.3, 3.31, 5.75, 3.31], "largest_move_of_a_slab_atom_but_H_ang": 0.01, "bader_charge_e": 0.22, "atoms'_Hirshfeld_moments_muB": [0.0, 0.0, 0.0, 0.0], "moment_of_the_cell_muB": 0.0, "highest_filled_and_lowest_empty_level_on_the_mesh_from_the_vacuum_eV": [-5.26, -3.93], "binding_within_the_cluster_lifted_off_and_frozen_eV": 7.84, "binding_of_that_frozen_cluster_to_the_slab_eV": 0.73, "distance_to_its_periodic_image_ang": 9.7, "atoms_from_its_middle_ang": ["Bi 1.48 0.87 -0.62", "Bi 0.02 -1.72 -0.61", "Bi 0.00 0.00 1.84", "Bi -1.50 0.84 -0.61"], "nearest_slab_atoms_ang": ["S 0.00 0.00 -3.92", "S 1.58 2.75 -3.91", "S -3.17 0.00 -3.91", "S 1.59 -2.75 -3.91", "S 3.17 0.00 -3.91", "S -1.59 2.75 -3.91", "S -1.59 -2.75 -3.91"]}}, "states_in_HSE06+D3(BJ)": {"flat": {"moment_of_the_cell_muB": 0.0, "highest_filled_and_lowest_empty_level_on_the_mesh_from_the_vacuum_eV": [-4.91, -3.81]}, "heaped": {"moment_of_the_cell_muB": 0.0, "highest_filled_and_lowest_empty_level_on_the_mesh_from_the_vacuum_eV": [-5.42, -3.8]}, "clean slab": {"band_edges_from_the_vacuum_on_a_3x3_mesh_through_Gamma_eV": [-6.38, -4.23]}, "D3's_part_of_heaped_less_flat_which_can_jump_with_coordination_eV": 0.24}, "lone_adatom": {"binding_against_the_free_atom_eV": {"r²SCAN+rVV10": 0.32, "PBEsol": 0.33, "rev-vdW-DF2": 0.42, "HSE06+D3(BJ)": 0.55}, "in_r²SCAN+rVV10": {"each_atom's_nearest_in_the_slab_ang": ["S 3.49"], "heights_over_the_clean_slab's_highest_atom_but_H_ang": [2.97], "largest_move_of_a_slab_atom_but_H_ang": 0.01, "bader_charge_e": 0.16, "atoms'_Hirshfeld_moments_muB": [2.6], "moment_of_the_cell_muB": 3.0, "highest_filled_and_lowest_empty_level_on_the_mesh_from_the_vacuum_eV": [-5.26, -4.05]}}, "free_atom's_unpaired_electrons": {"r²SCAN+rVV10": 3.0, "PBEsol": 3.0, "rev-vdW-DF2": 3.0, "HSE06+D3(BJ)": 3.0}, "clean_slab_in_r²SCAN+rVV10": {"band_edges_from_the_vacuum_on_a_3x3_mesh_through_Gamma_eV": [-6.16, -4.39]}, "other_runs": "Those of the lone adatom, the clean slab and the other references are in this pair's record of two atoms, and each smaller cluster's in its own.", "run_times": ["relaxations with a learned potential, and not DFT, 5 runs (52 atoms): 1 to 12 s each on one shared H100.", "search for a cluster's structures on the learned potential PET-MAD-S v1.6.0 (52 atoms): 203 s on 8 vCPUs (AMD EPYC).", "search for a cluster's structures on the learned potential PET-OMat-S v1.0.0 (52 atoms): 246 s on 8 vCPUs (AMD EPYC).", "r²SCAN+rVV10 points of a first look at a cluster, in the DFT code, 8 runs (52 atoms): 66 to 197 s each on 8 vCPUs (AMD EPYC, Intel Xeon).", "r²SCAN+rVV10 points of a first look at a cluster (first steps chosen on PET-MAD-S v1.6.0, corrected to them), in the DFT code, 4 runs (52 atoms): 83 to 602 s each on 8 vCPUs (AMD EPYC, Intel Xeon).", "r²SCAN+rVV10 points of a first look at a cluster (first steps chosen on PET-OMat-S v1.0.0, corrected to them), in the DFT code, 4 runs (52 atoms): 81 to 190 s each on 8 vCPUs (AMD EPYC, AMD EPYC 9755, Intel Xeon).", "r²SCAN+rVV10 points that relax a cluster, in the DFT code, 6 runs (52 atoms): 42 to 939 s each on 8 vCPUs (AMD EPYC 9755, Intel Xeon).", "r²SCAN+rVV10 points that relax a cluster, with the search for lower states, in the DFT code, 4 runs (52 atoms): 172 to 684 s each on 16 vCPUs (AMD EPYC, AMD EPYC 9R45, Intel Xeon 6975P-C, Intel Xeon Platinum 8488C).", "PBEsol points that relax a cluster, with the search for lower states, in the DFT code, 2 runs (52 atoms): 91 to 420 s each on 16 vCPUs (Intel Xeon).", "rev-vdW-DF2 points that relax a cluster, with the search for lower states, in the DFT code, 2 runs (52 atoms): 66 to 164 s each on 16 vCPUs (AMD EPYC).", "HSE06+D3(BJ) single point of a cluster on its slab, with the search for lower states, in the DFT code, 2 runs (52 atoms): 1,140 to 1,537 s each on 32 vCPUs (AMD EPYC 9755).", "r²SCAN+rVV10 single points of a cluster lifted off its slab, with the search for lower states, in the DFT code, 2 runs (4 atoms): 71 to 183 s each on 8 vCPUs (AMD EPYC 9755)."]}